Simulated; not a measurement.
{"property": "local vibrational modes of a defect", "host": "Hf₀.₅Zr₀.₅O₂ in hafnia's polar orthorhombic form, with Hf and Zr in alternate (001) planes", "formula": "HfZrO4", "defect": "C on a site of O paired with W on a site of Hf", "symbol": "C_O–W_Hf", "charge": "0", "space_group_of_the_host": "Pc", "series": ["Local modes of C on a site of O paired with another defect, in Hf₀.₅Zr₀.₅O₂ in hafnia's polar orthorhombic form, with Hf and Zr in alternate (001) planes", "Local modes of C_O–W_Hf in Hf₀.₅Zr₀.₅O₂ in hafnia's polar orthorhombic form, with Hf and Zr in alternate (001) planes, by charge", "Local modes of C_O–W_Hf(0) across hosts"], "method": "Every value is calculated by DFT, and not measured, in the plane-wave PAW program VASP 6.6.1, and is in the meta-GGA r²SCAN unless it's under another method's name. The cell has 96 sites, on the lattice of r²SCAN in our DFT code, with one mean-value k-point, a cutoff of 500 eV and the PAW files C_GW_new, Hf_sv_GW, O_GW_new, W_sv_GW and Zr_sv_GW. Each run began with a rough one in PBEsol. The form and spin that it starts from were the lowest at this charge in HSE06, in a search of many sites, shapes and spins in our DFT code, on an earlier build, in which this charge is stable for some Fermi levels. That leaves out states whose carrier spreads into the host's bands. Such a search misses a lower form in about 4% of cases. r²SCAN relaxed that start, and moved the light atom (C#1) by ±0.02 Å along three axes. The other force constants began as the perfect supercell's in r²SCAN, with guessed springs for new bonds. Those that a local mode needs were then calculated, by further moves along it, until at least 95% of it lay along calculated moves. That analysis is by our own code. To compare methods, the screened hybrid HSE06 and the GGAs PBEsol and RPBE were each set to relax the defect in that cell, and to move it there along the highest of those modes, up to three (only the highest of a degenerate set), allowing for a small change in their shape. All keep that one lattice. Each method's own would change its values. There is no dispersion term, spin–orbit coupling, temperature or zero-point expansion of the lattice.", "lab_check": "For modes of heavier atoms, r²SCAN passed a check against 45 measured lines in semiconductors, with none in an oxide. It found no mode for one. Its harmonic values of the rest were 2.0% off on average and 9% at worst, and its changes between defects in one host were 8% off, with the right sign in 269 of the 270 that were over 3%. HSE06 was about 2% off, and PBEsol and RPBE 3 to 4% too low. Over both H and heavier atoms, 45 isotope shifts were 4.6% off. Most of the measured lines were read in abstracts, reviews and tables, and no mode in a gap of the host's bands was among them.", "known_error": "In 95 defects in oxides, nitrides and other crystals with wide gaps, a cell of about twice this size changed local modes by 0.5% on average and 2.6% at most, but for one that relaxed otherwise. A 2×2×2 k-mesh changed those of about 120 defects by 0.2% on average and 3% at most. Harder PAW files at 950 eV changed 115 defects' modes by 0.5% on average and 7% at most. Moving every atom changed three defects' by at most 0.2%. A mode near a band's edge can count as local in one cell and not in another, and one can be missed if it's weakly localised, above all in a gap, or if it lies mostly on a displaced neighbour. Under 1,000 cm⁻¹ HSE06's values, which come from its forces, are now and then rough. ", "definitions": "A local mode here lies outside the perfect crystal's phonon bands (over 1% above their top, or in a gap and 2.5% clear of them), and has at least 30% of its kinetic energy on the light atoms and their neighbours. The defect's other atoms may have modes of their own, which are given apart, and only where they were calculated and lie over 2% above the bands. The point group is that of the atoms within about 3 Å of the defect, to 0.05 Å. Modes that it makes degenerate are given as one, at their mean, since the cell's shape and its k-points can split them, and can lower the point group too. Wavenumbers are harmonic unless they're called anharmonic, and are for each element's commonest isotope. Whether a mode shows in infrared absorption or Raman scattering isn't calculated. A light atom's force constants and own wavenumbers are with every other atom held, along its three principal axes, and aren't lines of a spectrum. Its quartiles are those of the wavenumbers among which its kinetic energy along that axis is shared once all atoms move. Inside the host's bands these are rough, since they rest mostly on the perfect crystal's force constants, and are no sharp lines. A small v is a vacancy.", "structure_in_r²SCAN": {"shape": "One C lies on a 3-fold site of O, with 1 W at 1.78 Å, 1 Hf at 2.27 Å, 1 Zr at 2.31 Å and 8 O at 2.70 to 2.92 Å. One W lies on a 7-fold site of Hf, with 1 C at 1.78 Å and 6 O at 2.03 to 2.43 Å. Those two atoms are 1.78 Å apart.", "point_group": "C1", "atoms_Å": {"C#1": "0.000 0.000 0.000", "W#2": "0.819 -1.436 0.663", "Hf#3": "-1.804 1.207 0.680", "Zr#4": "0.523 1.178 -1.920", "O#5": "2.632 -0.585 0.067", "O#6": "-0.732 2.545 -0.596", "O#7": "-0.749 -2.565 -0.575", "O#8": "-2.690 -0.488 -0.037"}, "largest_force_left_eV/Å": 0.004}, "electrons_in_r²SCAN": {"net_spin_μB": 0, "least_gap_within_one_spin_at_the_k_point_eV": 2.8, "energies_of_other_net_spins_above_it_unrelaxed_eV": {"2 μB": 2.29}}, "top_of_the_host's_phonon_bands_in_r²SCAN": "784 cm⁻¹, from the force constants of a perfect cell of 144 sites. Those lack the long-range field of the longest longitudinal optical waves, which may lie higher, or in a gap. Without that field a gap among the optical bands can also close, and a mode in it then isn't listed.", "local_modes": [{"r²SCAN_wavenumber_cm⁻¹": 1078, "degeneracy": 1, "lies": "37% above the host's phonon bands", "motion": "It mainly stretches W#2–C#1.", "shares_of_its_kinetic_energy": {"C#1": 0.93, "W#2": 0.04}, "moves_for_a_longest_of_1": {"C#1": "-0.48 0.80 -0.36", "W#2": "0.02 -0.04 0.02", "O#5": "0.05 0.03 -0.01", "O#6": "0.01 -0.06 0.02"}, "changes_of_bonds_with_those_moves": {"C#1–W#2": 1.05, "C#1–Hf#3": -0.7, "C#1–Zr#4": -0.6, "C#1–O#5": 0.68, "C#1–O#6": -1.02, "C#1–O#7": 0.57, "C#1–O#8": -0.36}, "isotopes_in_r²SCAN": [{"change": "¹³C in place of ¹²C at C#1", "wavenumber_cm⁻¹": 1039, "shift_cm⁻¹": -39.2}], "by_method_cm⁻¹": {"r²SCAN": 1078, "HSE06": 1103, "PBEsol": 1045, "RPBE": 1058}, "methods'_range_as_%_of_their_mean": 5.4}], "light_atoms_in_r²SCAN": [{"atom": "C#1", "neighbours_Å": {"W#2": 1.781, "Hf#3": 2.274, "Zr#4": 2.312, "O#5": 2.697, "O#6": 2.715, "O#7": 2.733, "O#8": 2.734}, "principal_axes": [{"axis": "-0.48 0.80 -0.36", "force_constant_eV/Å²": 48.0, "own_wavenumber_cm⁻¹": 1043, "quartiles_cm⁻¹": [1080, 1080, 1080]}, {"axis": "0.75 0.15 -0.65", "force_constant_eV/Å²": 11.6, "own_wavenumber_cm⁻¹": 513, "quartiles_cm⁻¹": [450, 510, 570]}, {"axis": "0.46 0.58 0.67", "force_constant_eV/Å²": 7.0, "own_wavenumber_cm⁻¹": 398, "quartiles_cm⁻¹": [300, 380, 480]}]}], "bonds_by_method_Å": {"C#1–W#2": {"r²SCAN": 1.781, "HSE06": 1.768, "PBEsol": 1.796, "RPBE": 1.794}}, "host_crystal": {"primitive_cell_Å": ["0.0000 5.0511 0.0000", "-0.0077 0.0000 5.0781", "5.2654 0.0000 -0.0080"], "supercell_matrices": {"96 sites": [[0, 0, 2], [1, 2, 0], [-2, 0, 1]]}}, "run_times": ["r²SCAN relaxation, force constants and local modes, in VASP, in the small cell (96 atoms): 3,618 s on 16 vCPUs (Intel Xeon).", "HSE06 relaxation and displacements, in VASP, in the small cell (96 atoms): 4,771 s on 32 vCPUs (AMD EPYC).", "PBEsol relaxation and displacements, in VASP, in the small cell (96 atoms): 914 s on 16 vCPUs (AMD EPYC).", "RPBE relaxation and displacements, in VASP, in the small cell (96 atoms): 842 s on 16 vCPUs (Intel Xeon).", "r²SCAN single point at another spin, in VASP, in the small cell (96 atoms): 294 s on 16 vCPUs (AMD EPYC)."]}